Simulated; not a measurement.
{"series": "Diffusion of Mg in place of Co, with one Co vacancy, along grain boundaries of CoSi2 (fluorite)", "what_changes": "the boundary", "about": "These values are gathered from the members' own records, and the series may have further members that aren't given here. A pair of members is compared in the methods that have both. The methods disagree on it if two put it in opposite orders, each by more than any stated margin, and it's otherwise too close to tell if one is within that margin. Signs are counted likewise. A percentage is null where the mean size is within the margin. Agreement between methods doesn't show that they're right.", "quantities": [{"quantity": "migration barrier in the easiest direction, in eV", "methods_and_checks": ["r²SCAN forms and saddles in the DFT code, from a learned potential's search, with the other methods as single points on those structures, scaled to their own lattices. They're at 0 K, with one defect in a small periodic cell. Each migration barrier counts from the lowest state in its own cell, so a boundary that binds the mover can have a higher one than the crystal and still carry more. A migration barrier leaves out the cost of forming the defect. Antisites weren't sought beside a guest, while one of the host's own defects stands for any small group that was found with that atom less or more. Too few measurements could be compared to pass or fail our migration barriers in conducting compounds. The mean error of r²SCAN was 1.56 eV for 3 loosely measured activation energies of guests in films of TiN (205% of their size, with all of ours too high). Such measurements disagree widely, and a film may have open gaps between its grains. "], "members": [{"member": "Σ11 (113)[1-10] symmetric tilt boundary", "note": "In the perfect crystal its lowest form is Mg on Si, Si on Co and an empty site of Co. For Mg in place of Co, with one Co vacancy, at the boundary: its route along [1-10] passes a form with an atom on another element's site, and such routes weren't sought systematically. At the boundary a lone Co vacancy's lowest route passes through antisites in r²SCAN. Those weren't sought systematically beside the guest, so the guest's barrier may be too high, and its values don't compare with that vacancy's.", "r²SCAN": 4.44, "PBEsol": 4.34, "RPBE": 3.91}, {"member": "Σ5 (310)[001] symmetric tilt boundary", "note": "At the boundary its lowest form is Si on Co, Si on Co and an empty site of Si, which in r²SCAN is 2.45 eV under the lowest listed one with no antisite. In the perfect crystal its lowest form is Mg on Si, Si on Co and an empty site of Co. For Mg in place of Co, with one Co vacancy, at the boundary: its lowest form has an atom on another element's site, and might come apart. Such forms weren't sought systematically, so other cells may have one that was missed. In r²SCAN, at the relaxations' settings, it lies 1.14 eV under the lowest relaxed form with none, from which its barriers would be that much lower. The relaxed hops of its routes don't pass that form, so its barriers assume equilibrium between the forms, and leaving it may take more. For Mg in place of Co, with one Co vacancy, at the boundary: its route along [001] passes a form with an atom on another element's site, and such routes weren't sought systematically. At the boundary a lone Co vacancy's lowest form has antisites in r²SCAN. Those weren't sought systematically beside the guest, so the pair may be only metastable, and its values don't compare with that vacancy's.", "r²SCAN": 4.98, "PBEsol": 4.71, "RPBE": 4.27}], "agreement": {"margin": 0.05, "all methods": {"on_each_member's_sign": {"agree": 2, "disagree": 0}, "on_each_pair's_order": {"agree": 1, "disagree": 0}}, "PBEsol against r²SCAN": {"on_each_member's_sign": {"agree": 2, "disagree": 0}, "on_each_pair's_order": {"agree": 1, "disagree": 0}, "mean_difference": -0.185, "mean_absolute_difference_as_percent_of_the_mean_size": 3.9, "mean_absolute_difference_in_changes_between_members_as_percent_of_their_mean_size": 31.5}, "RPBE against r²SCAN": {"on_each_member's_sign": {"agree": 2, "disagree": 0}, "on_each_pair's_order": {"agree": 1, "disagree": 0}, "mean_difference": -0.62, "mean_absolute_difference_as_percent_of_the_mean_size": 13.2, "mean_absolute_difference_in_changes_between_members_as_percent_of_their_mean_size": 33.3}}}, {"quantity": "segregation energy of the lowest state, in eV (negative where it's bound)", "methods_and_checks": ["r²SCAN forms and saddles in the DFT code, from a learned potential's search, with the other methods as single points on those structures, scaled to their own lattices. They're at 0 K, with one defect in a small periodic cell. Each migration barrier counts from the lowest state in its own cell, so a boundary that binds the mover can have a higher one than the crystal and still carry more. A migration barrier leaves out the cost of forming the defect. Antisites weren't sought beside a guest, while one of the host's own defects stands for any small group that was found with that atom less or more. Too few measurements could be compared to pass or fail our migration barriers in conducting compounds. The mean error of r²SCAN was 1.56 eV for 3 loosely measured activation energies of guests in films of TiN (205% of their size, with all of ours too high). Such measurements disagree widely, and a film may have open gaps between its grains. "], "members": [{"member": "Σ11 (113)[1-10] symmetric tilt boundary", "note": "In the perfect crystal its lowest form is Mg on Si, Si on Co and an empty site of Co. For Mg in place of Co, with one Co vacancy, at the boundary: its route along [1-10] passes a form with an atom on another element's site, and such routes weren't sought systematically. For Mg in place of Co, with one Co vacancy, in the perfect crystal: its lowest form has an atom on another element's site, and might come apart. Such forms weren't sought systematically, so other cells may have one that was missed. In r²SCAN, at the relaxations' settings, it lies 0.96 eV under the lowest relaxed form with none, from which its barriers would be that much lower. For Mg in place of Co, with one Co vacancy, in the perfect crystal: its route in any direction passes a form with an atom on another element's site, and such routes weren't sought systematically. At the boundary a lone Co vacancy's lowest route passes through antisites in r²SCAN. Those weren't sought systematically beside the guest, so the guest's barrier may be too high, and its values don't compare with that vacancy's.", "r²SCAN": -3.05, "PBEsol": -2.95, "RPBE": -2.67}, {"member": "Σ5 (310)[001] symmetric tilt boundary", "note": "At the boundary its lowest form is Si on Co, Si on Co and an empty site of Si, which in r²SCAN is 2.45 eV under the lowest listed one with no antisite. In the perfect crystal its lowest form is Mg on Si, Si on Co and an empty site of Co. For Mg in place of Co, with one Co vacancy, at the boundary: its lowest form has an atom on another element's site, and might come apart. Such forms weren't sought systematically, so other cells may have one that was missed. In r²SCAN, at the relaxations' settings, it lies 1.14 eV under the lowest relaxed form with none, from which its barriers would be that much lower. The relaxed hops of its routes don't pass that form, so its barriers assume equilibrium between the forms, and leaving it may take more. For Mg in place of Co, with one Co vacancy, at the boundary: its route along [001] passes a form with an atom on another element's site, and such routes weren't sought systematically. For Mg in place of Co, with one Co vacancy, in the perfect crystal: its lowest form has an atom on another element's site, and might come apart. Such forms weren't sought systematically, so other cells may have one that was missed. In r²SCAN, at the relaxations' settings, it lies 0.96 eV under the lowest relaxed form with none, from which its barriers would be that much lower. For Mg in place of Co, with one Co vacancy, in the perfect crystal: its route in any direction passes a form with an atom on another element's site, and such routes weren't sought systematically. At the boundary a lone Co vacancy's lowest form has antisites in r²SCAN. Those weren't sought systematically beside the guest, so the pair may be only metastable, and its values don't compare with that vacancy's.", "r²SCAN": -4.27, "PBEsol": -3.93, "RPBE": -3.51}], "agreement": {"margin": 0.05, "all methods": {"on_each_member's_sign": {"agree": 2, "disagree": 0}, "on_each_pair's_order": {"agree": 1, "disagree": 0}}, "PBEsol against r²SCAN": {"on_each_member's_sign": {"agree": 2, "disagree": 0}, "on_each_pair's_order": {"agree": 1, "disagree": 0}, "mean_difference": 0.22, "mean_absolute_difference_as_percent_of_the_mean_size": 6.0, "mean_absolute_difference_in_changes_between_members_as_percent_of_their_mean_size": 19.7}, "RPBE against r²SCAN": {"on_each_member's_sign": {"agree": 2, "disagree": 0}, "on_each_pair's_order": {"agree": 1, "disagree": 0}, "mean_difference": 0.57, "mean_absolute_difference_as_percent_of_the_mean_size": 15.6, "mean_absolute_difference_in_changes_between_members_as_percent_of_their_mean_size": 31.1}}}, {"quantity": "migration barrier in the easiest direction less the perfect crystal's, in eV", "methods_and_checks": ["r²SCAN forms and saddles in the DFT code, from a learned potential's search, with the other methods as single points on those structures, scaled to their own lattices. They're at 0 K, with one defect in a small periodic cell. Each migration barrier counts from the lowest state in its own cell, so a boundary that binds the mover can have a higher one than the crystal and still carry more. A migration barrier leaves out the cost of forming the defect. Antisites weren't sought beside a guest, while one of the host's own defects stands for any small group that was found with that atom less or more. Too few measurements could be compared to pass or fail our migration barriers in conducting compounds. The mean error of r²SCAN was 1.56 eV for 3 loosely measured activation energies of guests in films of TiN (205% of their size, with all of ours too high). Such measurements disagree widely, and a film may have open gaps between its grains. "], "members": [{"member": "Σ11 (113)[1-10] symmetric tilt boundary", "note": "In the perfect crystal its lowest form is Mg on Si, Si on Co and an empty site of Co. For Mg in place of Co, with one Co vacancy, at the boundary: its route along [1-10] passes a form with an atom on another element's site, and such routes weren't sought systematically. For Mg in place of Co, with one Co vacancy, in the perfect crystal: its lowest form has an atom on another element's site, and might come apart. Such forms weren't sought systematically, so other cells may have one that was missed. In r²SCAN, at the relaxations' settings, it lies 0.96 eV under the lowest relaxed form with none, from which its barriers would be that much lower. For Mg in place of Co, with one Co vacancy, in the perfect crystal: its route in any direction passes a form with an atom on another element's site, and such routes weren't sought systematically. At the boundary a lone Co vacancy's lowest route passes through antisites in r²SCAN. Those weren't sought systematically beside the guest, so the guest's barrier may be too high, and its values don't compare with that vacancy's.", "r²SCAN": 1.58, "PBEsol": 1.6, "RPBE": 1.41}, {"member": "Σ5 (310)[001] symmetric tilt boundary", "note": "At the boundary its lowest form is Si on Co, Si on Co and an empty site of Si, which in r²SCAN is 2.45 eV under the lowest listed one with no antisite. In the perfect crystal its lowest form is Mg on Si, Si on Co and an empty site of Co. For Mg in place of Co, with one Co vacancy, at the boundary: its lowest form has an atom on another element's site, and might come apart. Such forms weren't sought systematically, so other cells may have one that was missed. In r²SCAN, at the relaxations' settings, it lies 1.14 eV under the lowest relaxed form with none, from which its barriers would be that much lower. The relaxed hops of its routes don't pass that form, so its barriers assume equilibrium between the forms, and leaving it may take more. For Mg in place of Co, with one Co vacancy, at the boundary: its route along [001] passes a form with an atom on another element's site, and such routes weren't sought systematically. For Mg in place of Co, with one Co vacancy, in the perfect crystal: its lowest form has an atom on another element's site, and might come apart. Such forms weren't sought systematically, so other cells may have one that was missed. In r²SCAN, at the relaxations' settings, it lies 0.96 eV under the lowest relaxed form with none, from which its barriers would be that much lower. For Mg in place of Co, with one Co vacancy, in the perfect crystal: its route in any direction passes a form with an atom on another element's site, and such routes weren't sought systematically. At the boundary a lone Co vacancy's lowest form has antisites in r²SCAN. Those weren't sought systematically beside the guest, so the pair may be only metastable, and its values don't compare with that vacancy's.", "r²SCAN": 2.13, "PBEsol": 1.97, "RPBE": 1.77}], "agreement": {"margin": 0.05, "all methods": {"on_each_member's_sign": {"agree": 2, "disagree": 0}, "on_each_pair's_order": {"agree": 1, "disagree": 0}}, "PBEsol against r²SCAN": {"on_each_member's_sign": {"agree": 2, "disagree": 0}, "on_each_pair's_order": {"agree": 1, "disagree": 0}, "mean_difference": -0.07, "mean_absolute_difference_as_percent_of_the_mean_size": 4.9, "mean_absolute_difference_in_changes_between_members_as_percent_of_their_mean_size": 32.7}, "RPBE against r²SCAN": {"on_each_member's_sign": {"agree": 2, "disagree": 0}, "on_each_pair's_order": {"agree": 1, "disagree": 0}, "mean_difference": -0.265, "mean_absolute_difference_as_percent_of_the_mean_size": 14.3, "mean_absolute_difference_in_changes_between_members_as_percent_of_their_mean_size": 34.5}}}, {"quantity": "activation energy of that mover's dilute flux in the easiest direction less the perfect crystal's, in eV (with the segregation energy counted)", "methods_and_checks": ["r²SCAN forms and saddles in the DFT code, from a learned potential's search, with the other methods as single points on those structures, scaled to their own lattices. They're at 0 K, with one defect in a small periodic cell. Each migration barrier counts from the lowest state in its own cell, so a boundary that binds the mover can have a higher one than the crystal and still carry more. A migration barrier leaves out the cost of forming the defect. Antisites weren't sought beside a guest, while one of the host's own defects stands for any small group that was found with that atom less or more. Too few measurements could be compared to pass or fail our migration barriers in conducting compounds. The mean error of r²SCAN was 1.56 eV for 3 loosely measured activation energies of guests in films of TiN (205% of their size, with all of ours too high). Such measurements disagree widely, and a film may have open gaps between its grains. "], "members": [{"member": "Σ11 (113)[1-10] symmetric tilt boundary", "note": "In the perfect crystal its lowest form is Mg on Si, Si on Co and an empty site of Co. For Mg in place of Co, with one Co vacancy, at the boundary: its route along [1-10] passes a form with an atom on another element's site, and such routes weren't sought systematically. For Mg in place of Co, with one Co vacancy, in the perfect crystal: its lowest form has an atom on another element's site, and might come apart. Such forms weren't sought systematically, so other cells may have one that was missed. In r²SCAN, at the relaxations' settings, it lies 0.96 eV under the lowest relaxed form with none, from which its barriers would be that much lower. For Mg in place of Co, with one Co vacancy, in the perfect crystal: its route in any direction passes a form with an atom on another element's site, and such routes weren't sought systematically. At the boundary a lone Co vacancy's lowest route passes through antisites in r²SCAN. Those weren't sought systematically beside the guest, so the guest's barrier may be too high, and its values don't compare with that vacancy's.", "r²SCAN": -1.47, "PBEsol": -1.35, "RPBE": -1.27}, {"member": "Σ5 (310)[001] symmetric tilt boundary", "note": "At the boundary its lowest form is Si on Co, Si on Co and an empty site of Si, which in r²SCAN is 2.45 eV under the lowest listed one with no antisite. In the perfect crystal its lowest form is Mg on Si, Si on Co and an empty site of Co. For Mg in place of Co, with one Co vacancy, at the boundary: its lowest form has an atom on another element's site, and might come apart. Such forms weren't sought systematically, so other cells may have one that was missed. In r²SCAN, at the relaxations' settings, it lies 1.14 eV under the lowest relaxed form with none, from which its barriers would be that much lower. The relaxed hops of its routes don't pass that form, so its barriers assume equilibrium between the forms, and leaving it may take more. For Mg in place of Co, with one Co vacancy, at the boundary: its route along [001] passes a form with an atom on another element's site, and such routes weren't sought systematically. For Mg in place of Co, with one Co vacancy, in the perfect crystal: its lowest form has an atom on another element's site, and might come apart. Such forms weren't sought systematically, so other cells may have one that was missed. In r²SCAN, at the relaxations' settings, it lies 0.96 eV under the lowest relaxed form with none, from which its barriers would be that much lower. For Mg in place of Co, with one Co vacancy, in the perfect crystal: its route in any direction passes a form with an atom on another element's site, and such routes weren't sought systematically. At the boundary a lone Co vacancy's lowest form has antisites in r²SCAN. Those weren't sought systematically beside the guest, so the pair may be only metastable, and its values don't compare with that vacancy's.", "r²SCAN": -2.15, "PBEsol": -1.96, "RPBE": -1.74}], "agreement": {"margin": 0.05, "all methods": {"on_each_member's_sign": {"agree": 2, "disagree": 0}, "on_each_pair's_order": {"agree": 1, "disagree": 0}}, "PBEsol against r²SCAN": {"on_each_member's_sign": {"agree": 2, "disagree": 0}, "on_each_pair's_order": {"agree": 1, "disagree": 0}, "mean_difference": 0.155, "mean_absolute_difference_as_percent_of_the_mean_size": 8.6, "mean_absolute_difference_in_changes_between_members_as_percent_of_their_mean_size": 10.3}, "RPBE against r²SCAN": {"on_each_member's_sign": {"agree": 2, "disagree": 0}, "on_each_pair's_order": {"agree": 1, "disagree": 0}, "mean_difference": 0.305, "mean_absolute_difference_as_percent_of_the_mean_size": 16.9, "mean_absolute_difference_in_changes_between_members_as_percent_of_their_mean_size": 30.9}}}]}